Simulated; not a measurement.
{"formula": "BaAu2SnBi", "space_group": "P2_1/m", "property": "plasma frequency and Fermi velocity", "method": {"name": "r²SCAN+rVV10", "program": "The DFT code and BoltzTraP2 26.3.1", "known_error": "In our tests on 28 metals, its plasma frequencies missed the measured ones by 13% in the median and were mostly too high, most of all in the magnets Fe and FeSn, at 1.7 and 2.6 times the measured."}, "notes": ["BoltzTraP2 interpolated the bands from 4284 irreducible k-points. The sums over the Fermi surface are at 300 K, without spin–orbit coupling. The plasma frequency is Drude's, unscreened. All electrons are taken to have one mean free path λ, which isn't calculated. Correlations that make electrons heavier are left out."], "structure": {"cell": {"a": 4.887, "b": 4.854, "c": 11.44, "beta": 90.83}, "sites": [["Ba", "2e", 0.2439, 0.25, 0.2371], ["Au", "2e", 0.2507, 0.25, 0.6504], ["Au", "2e", 0.7848, 0.25, 1.0004], ["Sn", "2e", 0.2791, 0.25, 0.884], ["Bi", "2e", 0.7486, 0.25, 0.5002]], "relaxed_in": "r²SCAN+rVV10", "starting_structure": "a guess, made by putting other elements into another crystal's structure, and relaxing or resizing it with learned potentials"}, "values": {"plasma_frequency_eV": 3.83, "rms_fermi_velocity_1e5_m_per_s": 6.51, "resistivity_times_mean_free_path_1e-16_ohm_m2": 23.1, "lowest_plasma_frequency_eV": 3.03, "highest_plasma_frequency_eV": 4.25, "resistivity_times_mean_free_path_along_best_axis_1e-16_ohm_m2": 19.2, "resistivity_times_mean_free_path_along_worst_axis_1e-16_ohm_m2": 35.2}, "ground_state": {"method": "r²SCAN+rVV10", "program": "dft", "energy_above_hull_meV_per_atom": 0, "magnetic_order": "none"}, "notes_on_the_results": {"notes": ["The plasma frequency is 4.25 eV along b, 4.11 at 4° from the normal to the bc plane and 3.03 at 4° from c, with a root mean square of 3.83. On their own k-mesh, these sums have 0.36 states per eV and atom at the Fermi level.", "The resistivity times λ is 19.2 × 10⁻¹⁶ Ω m² along b, 20.2 at 2° from the normal to the bc plane and 35.2 at 2° from c, with a harmonic mean of 23.1."]}, "run_times": {"this_property": ["r²SCAN+rVV10 single point with band energies, 13 runs (10 atoms, 168 k-points): from 13 s (bands at 82 k-points) to 48 s (bands at 1,071 k-points) on 16 vCPUs (AMD EPYC), summing to 7.2 min.", "BoltzTraP2, band interpolation and Boltzmann transport, 4 runs (10 atoms, 6 bands): from 5 s (82 irreducible k-points) to 13 s (1,530 irreducible k-points) on 4 vCPUs (AMD EPYC), summing to 32 s.", "BoltzTraP2, band interpolation and Boltzmann transport (10 atoms, 6 bands, 4,284 irreducible k-points): 43 s on 32 vCPUs (AMD EPYC).", "Together these used 2.3 vCPU-hours."]}}